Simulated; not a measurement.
{"series": "Paramagnetic pairs with Al on a site of C in diamond, at the charge -2", "what_changes": "its partner (a small v is a vacancy)", "about": "These values are gathered from the members' own records, and the series may have further members that aren't given here. A pair of members is compared in the methods that have both. The methods disagree on it if two put it in opposite orders, each by more than any stated margin, and it's otherwise too close to tell if one is within that margin. Signs are counted likewise. A percentage is null where the mean size is within the margin. Agreement between methods doesn't show that they're right.", "quantities": [{"quantity": "the principal hyperfine coupling of ¹³C, for the shell and along the axis where it's largest in HSE06, in MHz", "methods_and_checks": ["These are calculated by DFT in VASP, in HSE06, a dielectric-dependent PBE0, r²SCAN and PBEsol, all at HSE06's static structure, with no spin–orbit coupling. Even in the hybrids, a small isotropic part can be off by tens of per cent or more for that reason, as each record's tests on radicals show. Each cell has one k-point. For the same spin density a coupling goes as 1/S. Against measured couplings, HSE06's median error in size was 7% for nuclei other than transition-metal guests' own, which passed our check, and 39% for those, which missed it: d³ and d⁵ ions were too small, and the d⁷ and d⁸ ions of Co, Ni and Cu too large."], "members": [{"member": "C_i, S = 1/2", "HSE06": 234.0, "DD-PBE0": 224.0, "r²SCAN": 287.0, "PBEsol": 190.0}, {"member": "O_C, S = 1/2", "HSE06": 316.0, "DD-PBE0": 300.0, "r²SCAN": 362.0, "PBEsol": 243.0}, {"member": "v_C, S = 1/2", "note": "its own record has a further note. The energy changes little in HSE06 as the spin is shared otherwise among its atoms, so a real centre may share it otherwise, or show an average.", "HSE06": 163.0, "DD-PBE0": 155.0, "r²SCAN": 159.0, "PBEsol": 111.0}], "agreement": {"margin": 1.0, "all methods": {"on_each_member's_sign": {"agree": 3, "disagree": 0}, "on_each_pair's_order": {"agree": 3, "disagree": 0}}, "DD-PBE0 against HSE06": {"on_each_member's_sign": {"agree": 3, "disagree": 0}, "on_each_pair's_order": {"agree": 3, "disagree": 0}, "mean_difference": -11.3, "mean_absolute_difference_as_percent_of_the_mean_size": 4.8, "mean_absolute_difference_in_changes_between_members_as_percent_of_their_mean_size": 5.2}, "r²SCAN against HSE06": {"on_each_member's_sign": {"agree": 3, "disagree": 0}, "on_each_pair's_order": {"agree": 3, "disagree": 0}, "mean_difference": 31.7, "mean_absolute_difference_as_percent_of_the_mean_size": 14.4, "mean_absolute_difference_in_changes_between_members_as_percent_of_their_mean_size": 37.3}, "PBEsol against HSE06": {"on_each_member's_sign": {"agree": 3, "disagree": 0}, "on_each_pair's_order": {"agree": 3, "disagree": 0}, "mean_difference": -56.3, "mean_absolute_difference_as_percent_of_the_mean_size": 23.7, "mean_absolute_difference_in_changes_between_members_as_percent_of_their_mean_size": 19.0}}}]}